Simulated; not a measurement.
{"series": "Core-level shifts of the host's atoms around an interstitial guest next to an interstitial F in silicon", "what_changes": "the guest and the charge, and with them at times the shape or the kind of site", "about": "These values are gathered from the members' own records, and the series may have further members that aren't given here. A pair of members is compared in the methods that have both. The methods disagree on it if two put it in opposite orders, each by more than any stated margin, and it's otherwise too close to tell if one is within that margin. Signs are counted likewise. A percentage is null where the mean size is within the margin. Agreement between methods doesn't show that they're right.", "quantities": [{"quantity": "the Si 2p shift of the defect's own Si, or else of the one whose bonds it changes most, or if our count of bonds finds none, of the one within 5.5 Å that has the largest initial-state shift, against its own site in the perfect crystal (or, if it's on none, the mean of the sites), in eV", "methods_and_checks": ["Each is a ΔSCF shift in VASP, with a whole core hole, on r²SCAN's structure in a cell of 216 sites, and is positive for a higher binding energy. A small v is a vacancy. This method missed its lab check: r²SCAN's shifts of hosts' atoms were a mean 56% off those measured for the same bonds at surfaces, at interfaces and in films, mostly too large at charged defects and too small at neutral ones, and its shifts of guests were 89% off. That of Si–H in silicon had the wrong sign, and no metal's line was checked. In our tests on a few gas molecules, the frozen core of this PAW file for Si made Si 2p shifts about 10% larger than all-electron ΔSCF's in PySCF with bonds to F or Cl, and about 20% with bonds to O. With one k-point, atoms that should be alike beside a deep defect in silicon can differ in their places and shifts, and the most shifted of them is the one given. "], "members": [{"member": "C_i–F_i(-1)", "note": "The Si is on or near a site of its own, 1.7 Å from the nearest part of the defect, and has 1 F at 1.67 Å, 1 C at 1.76 Å and 2 Si at 2.31 to 2.32 Å.", "HSE06": 0.22}, {"member": "F_i–F_i(0)", "note": "The Si is on or near a site of its own, 1.7 Å from the nearest part of the defect, and has 2 F at 1.74 to 2.13 Å and 3 Si at 2.32 to 2.36 Å.", "r²SCAN": 1.24, "HSE06": 1.26, "PBEsol": 1.11}]}]}